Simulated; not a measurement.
{"formula": "CaAl2B28", "space_group": "P1", "property": "effective masses", "method": {"name": "r²SCAN without spin–orbit coupling or phonons, as the bare bands' conductivity masses, averaged over each edge's carriers at 300 K", "program": "The DFT code and BoltzTraP2 26.3.1", "known_error": "In our tests against HSE06 with spin–orbit coupling, r²SCAN's mean masses were 8% off for the electrons of 12 semiconductors and 13% off for the holes of nine, which were mostly too light."}, "notes": ["A carrier's mass is the harmonic mean over directions.", "The distance to the next band is the least at one k-point, among the states within 0.1 eV of the edge.", "The calculated cell is nearly 2 copies of a smaller one. That folds the bands, so the next band can be the same one, brought from another wavevector."], "values": {"electron_mass_mₑ": 0.93, "electron_masses_by_direction_mₑ": {"at 23° from [1−10]": 0.53, "at 18° from [11−1]": 0.93, "at 24° from [111]": 3.8}, "electron_density_of_states_mass_mₑ": 1.2, "effective_density_of_conduction_states_at_300_K_per_cm3": 3.5e+19, "distance_to_the_next_conduction_band_eV": 0.81, "hole_mass_mₑ": 1.2, "hole_masses_by_direction_mₑ": {"at 20° from [1−11]": 0.61, "at 7° from [011]": 1.6, "at 5° from [110]": 4.2}, "hole_density_of_states_mass_mₑ": 2.1, "effective_density_of_valence_states_at_300_K_per_cm3": 7.7e+19, "distance_to_the_next_valence_band_eV": 0.08}, "structure": {"cell": {"a": 7.219, "b": 7.221, "c": 10.951, "alpha": 103.19, "beta": 101, "gamma": 111.19}, "sites": [["Ca", "1a", -0.001, 0.001, 0.0027], ["Ca", "1a", 0.2029, 0.4708, 0.2692], ["Al", "1a", 0.5594, 0.1821, 0.6188], ["Al", "1a", 0.5858, 0.4742, 0.8871], ["Al", "1a", 0.6202, 0.7693, 0.153], ["Al", "1a", 0.9386, 0.5248, 0.5815], ["B", "1a", 0.1976, 0.6002, 0.7769], ["B", "1a", 0.1992, 0.2538, 0.4367], ["B", "1a", 0.1993, 0.0945, 0.2757], ["B", "1a", 0.2009, 0.7591, 0.9365], ["B", "1a", 0.2181, 0.1121, 0.5499], ["B", "1a", 0.218, 0.3615, 0.7995], ["B", "1a", 0.2229, 0.615, 0.0527], ["B", "1a", 0.2283, 0.8652, 0.3008], ["B", "1a", 0.2301, 0.3697, 0.9679], ["B", "1a", 0.2387, 0.8718, 0.4673], ["B", "1a", 0.3502, 0.61, 0.9299], ["B", "1a", 0.3564, 0.1122, 0.4258], ["B", "1a", 0.3665, 0.2794, 0.7102], ["B", "1a", 0.3683, 0.6792, 0.6808], ["B", "1a", 0.3722, 0.5211, 0.5263], ["B", "1a", 0.3755, 0.0217, 0.0265], ["B", "1a", 0.3771, 0.1821, 0.1865], ["B", "1a", 0.3782, 0.7884, 0.2145], ["B", "1a", 0.3997, 0.2849, 0.0525], ["B", "1a", 0.4057, 0.7887, 0.551], ["B", "1a", 0.5111, 0.5193, 0.6792], ["B", "1a", 0.5129, 0.0218, 0.1824], ["B", "1a", 0.5584, 0.19, 0.9691], ["B", "1a", 0.5612, 0.9415, 0.7215], ["B", "1a", 0.5627, 0.4445, 0.2221], ["B", "1a", 0.567, 0.6973, 0.4708], ["B", "1a", 0.5668, 0.1792, 0.8095], ["B", "1a", 0.5755, 0.6892, 0.314], ["B", "1a", 0.6158, 0.7812, 0.9607], ["B", "1a", 0.6266, 0.7729, 0.8007], ["B", "1a", 0.6286, 0.0248, 0.0509], ["B", "1a", 0.6279, 0.5267, 0.5514], ["B", "1a", 0.6322, 0.2879, 0.4614], ["B", "1a", 0.6335, 0.2752, 0.3023], ["B", "1a", 0.6774, 0.4439, 0.0928], ["B", "1a", 0.6875, 0.9495, 0.5919], ["B", "1a", 0.7915, 0.1799, 0.2203], ["B", "1a", 0.792, 0.6859, 0.7218], ["B", "1a", 0.8205, 0.6796, 0.0622], ["B", "1a", 0.8182, 0.4449, 0.2459], ["B", "1a", 0.8169, 0.2842, 0.0856], ["B", "1a", 0.8251, 0.1905, 0.5585], ["B", "1a", 0.8205, 0.9488, 0.7466], ["B", "1a", 0.8231, 0.7889, 0.5892], ["B", "1a", 0.8378, 0.3582, 0.8423], ["B", "1a", 0.8415, 0.8555, 0.3467], ["B", "1a", 0.9623, 0.6011, 0.8063], ["B", "1a", 0.9606, 0.0951, 0.305], ["B", "1a", 0.9711, 0.1025, 0.4724], ["B", "1a", 0.9724, 0.6033, 0.9723], ["B", "1a", 0.9722, 0.3529, 0.7235], ["B", "1a", 0.9762, 0.853, 0.2239], ["B", "1a", 0.9922, 0.2121, 0.8363], ["B", "1a", 0.9927, 0.3721, 0.9951], ["B", "1a", 0.9968, 0.7099, 0.3366], ["B", "1a", 1.0004, 0.864, 0.4958]], "relaxed_in": "r²SCAN", "starting_structure": "a guess, made by putting other elements into another crystal's structure, and relaxing or resizing it with learned potentials"}, "ground_state": {"method": "r²SCAN", "program": "dft", "energy_above_hull_meV_per_atom": 0, "magnetic_order": "none"}, "notes_on_the_results": {"notes": ["The remaining notes are on the crystal's structure and ground state.", "At its size, the gap in r²SCAN is typically 20 to 40% too narrow, by our tests, and can be under half the real one."]}, "run_times": {"this_property": ["r²SCAN single point with band energies, 5 runs (62 atoms, 24 k-points): from 44 s (bands at 68 k-points) to 3.4 min (bands at 320 k-points) on 16 vCPUs (AMD EPYC), summing to 10 min.", "BoltzTraP2, band interpolation and Boltzmann transport (62 atoms, 4 bands, 592 irreducible k-points): 6 s on 4 vCPUs (Intel Xeon).", "Together these used 2.8 vCPU-hours."]}}